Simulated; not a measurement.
{"subject": "Segregation of Ta to the Σ3 (111)[1-10] symmetric tilt boundary of Rh (fcc)", "series": ["Guests at the Σ3 (111)[1-10] symmetric tilt boundary of Rh (fcc), in which the guest changes", "Ta at the grain boundaries of Rh (fcc), in which the boundary changes", "Ta at the Σ3 (111)[1-10] symmetric tilt boundary of fcc metals, in which the host changes"], "method": "Plane-wave PAW r²SCAN, at a cutoff of 450 eV, with no spin–orbit coupling, zero-point energy or entropy. The periodic cell has 144 sites and one guest for every 0.75 nm² of the boundary, 9.3 Å from its images. Its size is fixed, and its second boundary, whose atoms are held, is 13.2 Å away. The learned potential PET-MAD proposed forms at the boundary from 15 starts. r²SCAN relaxed 2 of those forms, mostly the likeliest to be lowest. The perfect crystal, in a cell of 108 sites, was searched likewise. The starts had the guest both on sites and in holes, and an atom that it replaces goes to the perfect crystal. A guest beside a vacancy wasn't tried, and a large one may lie lower there. Relaxations ran to 0.015 eV/Å, looser than the program's default, on 6 k-points with a Gaussian smearing of 0.25 eV. Each energy is a single point on 30 k-points, at a smearing of 0.15 eV, with a search for lower electronic states, extrapolated to no smearing. In those the program solves a few k-points and interpolates to the rest, which isn't its default, and the search's trials take a coarser mesh. The other cells' meshes are about as dense. The other methods are such single points on r²SCAN's lowest structures, scaled to their own volume of Rh: PBEsol (360 eV, lengths × 0.9943) and RPBE (360 eV, lengths × 1.0142). Neighbours are an element's atoms up to 1.25 times as far as its nearest. A segregation energy is a form's energy less that of the guest's lowest form in the perfect crystal, so a negative one means that the boundary binds it. Whether the guest would dissolve or precipitate isn't tested.", "known_errors": "In our tests on 14 cases in metals, twice the area moved the lowest segregation energy by 0.04 eV on average (6% of the mean size, and at most 0.20 eV), and the change in the work of separation by 0.05 eV on average (5% of the mean size, and at most 0.39 eV). Harder searches on other potentials found a form over 0.05 eV lower, in the bulk or at the boundary, in none of 40 random cases, and on the faces in 1 of 40.", "lab_check": "This sort missed its lab check, of segregation energies in metals. Differences between guests' enthalpies in one metal were off by 0.43 eV, or 139% of their measured size. The median of three of our higher-energy boundaries stood for a polycrystal. Ours is the lowest site's energy at 0 K, while a measurement is made hot, and averages over many sites.", "clean_boundary": {"method": "r²SCAN", "crystal": "fcc", "sigma": 3, "disorientation_deg": 60.0, "energy_J_m2": 0.133, "excess_volume_A": 0.0, "work_of_separation_J_m2": 4.39, "roomiest_hole_radius_A": 1.9, "roomiest_hole_radius_in_the_bulk_A": 1.9, "repeat_in_coincidence_cells": 1, "found_by": "A search of 3,485 trials on interatomic potentials, ranked by the learned PET-MAD, varied the grains' slide, the boundary's number of atoms and its repeat, at the crystal's composition. r²SCAN relaxed the lowest candidates, and this is the lowest of those that ended soundly, or the simplest that ties with it."}, "in_the_perfect_crystal": [{"form": "in place of Rh", "r²SCAN": {"site_without_the_guest": {"neighbours": "12 Rh at a mean 2.69 Å", "Voronoi_volume_A3": 13.7}, "guest_to_neighbours_A": {"Rh": [2.69, 2.69, 2.69, 2.69, 2.69, 2.69, 2.69, 2.69, 2.69, 2.69, 2.69, 2.69]}, "guest_Voronoi_volume_A3": 13.7, "largest_move_of_the_host_A": 0.03, "guest_Bader_charge_e": 1.62}}], "at_the_boundary": [{"form": "in place of Rh, 2.2 Å from the plane", "such_places_per_nm2": 31.98, "r²SCAN": {"site_without_the_guest": {"neighbours": "12 Rh at a mean 2.69 Å", "Voronoi_volume_A3": 13.7}, "guest_to_neighbours_A": {"Rh": [2.68, 2.68, 2.68, 2.68, 2.68, 2.68, 2.68, 2.68, 2.68, 2.71, 2.71, 2.71]}, "guest_Voronoi_volume_A3": 13.7, "largest_move_of_the_host_A": 0.03, "guest_Bader_charge_e": 1.62, "segregation_energy_eV": -0.08}}, {"form": "in place of Rh, on the plane", "such_places_per_nm2": 15.99, "r²SCAN": {"site_without_the_guest": {"neighbours": "12 Rh at a mean 2.69 Å", "Voronoi_volume_A3": 13.8}, "guest_to_neighbours_A": {"Rh": [2.68, 2.68, 2.68, 2.68, 2.68, 2.68, 2.69, 2.69, 2.69, 2.69, 2.69, 2.69]}, "guest_Voronoi_volume_A3": 13.7, "largest_move_of_the_host_A": 0.04, "guest_Bader_charge_e": 1.61, "segregation_energy_eV": 0.0}}], "lowest_form": {"segregation_energy_eV": {"r²SCAN": -0.08, "PBEsol": -0.08, "RPBE": -0.07}, "agreement": "The methods agree on the sign. In r²SCAN, PBEsol and RPBE the boundary binds the guest. They span 0.01 eV, or 12% of the largest."}, "cohesion": {"method": "The cell is parted at the weakest cut that was found for the clean boundary (others may be as weak) by 13 Å of vacuum, with a dipole correction, and relaxed. The change in the work of separation is the guest's energy on the faces less that in its lowest form at the boundary (Rice and Wang's measure), so a positive one strengthens it and a negative one embrittles it. This is ideal brittle parting, with no plasticity, and it matters only as far as the guest gathers there. r²SCAN relaxed 1 of the potential's forms on the faces.", "lab_check": "This sort passed its lab check, of the sign of a guest's effect on cohesion in metals. Most of those measurements are loose, and the size of the change is unchecked.", "doubts": ["Some of these results are doubtful; see the notes after them."], "with_the_guest_in_its_lowest_form_on_or_just_under_either_face": {"form": "in place of Rh, 2.1 Å beneath the outermost plane of a face", "r²SCAN": {"site_without_the_guest": {"neighbours": "12 Rh at a mean 2.68 Å", "Voronoi_volume_A3": 13.5}, "guest_to_neighbours_A": {"Rh": [2.62, 2.62, 2.62, 2.67, 2.67, 2.68, 2.68, 2.68, 2.68, 2.75, 2.75, 2.75]}, "guest_Voronoi_volume_A3": 13.6, "largest_move_of_the_host_A": 0.04, "guest_Bader_charge_e": 1.66, "change_in_work_function_eV": -0.05, "segregation_energy_eV": -0.41}, "change_in_work_of_separation_eV_per_guest": {"r²SCAN": -0.33, "PBEsol": -0.32, "RPBE": -0.31}, "at_this_coverage": {"r²SCAN": {"J_m2": -0.07, "percent_of_the_clean_work": -1.6}}, "agreement": "The methods agree on the sign. In r²SCAN, PBEsol and RPBE it lowers the work of separation of the boundary. They span 0.02 eV, or 6% of the largest."}, "with_the_guest_left_where_that_cut_finds_it": "the same form", "notes_on_the_results": {"doubts": ["In r²SCAN, on the faces, the cell without the guest is magnetic, which may be an artefact."]}}, "structure": {"about": "The lowest form at the boundary, relaxed in r²SCAN, in Å, from the guest outwards. The boundary is normal to z.", "cell": [[8.062, 4.655, 0.0], [-8.062, 4.655, 0.0], [0.0, 0.0, 26.337]], "atoms": "Ta 0.00 0.00 0.00; Rh -1.34 -2.32 -0.04; Rh -2.68 0.00 -0.04; Rh 2.68 0.00 -0.04; Rh 1.34 2.32 -0.04; Rh 1.34 -2.32 -0.04; Rh -1.34 2.32 -0.04; Rh 1.36 -0.79 2.17; Rh 0.00 1.57 2.17; Rh -1.36 -0.79 2.17; Rh -1.34 0.78 -2.23; Rh 0.00 -1.55 -2.23; Rh 1.34 0.78 -2.23; Rh 2.69 1.55 2.17; Rh 0.00 -3.11 2.17; Rh -2.69 1.55 2.17; Rh -2.69 -1.55 -2.22; Rh 0.00 3.10 -2.22; Rh 2.69 -1.55 -2.22; Rh 0.00 0.00 4.36; Rh 4.03 -0.78 2.17; Rh -4.04 -0.78 2.17; Rh 4.03 2.33 -0.04; Rh 0.00 -4.65 -0.04; Rh -4.03 2.33 -0.04; Rh -4.03 0.78 -2.23; Rh 4.03 0.78 -2.23; Rh -1.34 -0.78 -4.42; Rh 0.00 1.55 -4.42; Rh 1.34 -0.78 -4.42; Rh -1.34 -2.33 4.38; Rh -2.69 0.01 4.38; Rh -1.35 2.33 4.38; Rh 1.34 -2.33 4.38; Rh 2.69 0.01 4.37; Rh 1.35 2.33 4.37; Rh -5.37 0.00 -0.03; Rh 5.37 0.00 -0.03; Rh -2.70 1.56 -4.45; Rh 0.00 -3.12 -4.45; Rh 2.70 1.56 -4.45; Rh 5.37 1.55 2.17; Rh -5.37 1.55 2.17; Rh -5.37 -1.55 -2.23; Rh 5.37 -1.55 -2.23; Rh 1.35 3.87 -4.42; Rh -1.34 3.87 -4.42; Rh -4.03 -0.77 -4.42; Rh -2.68 -3.10 -4.42; Rh 4.03 -0.77 -4.42; Rh 2.68 -3.10 -4.42; Rh -4.03 -2.32 4.37; Rh 4.03 -2.32 4.37; Rh 0.00 4.65 4.37; Rh 0.00 0.00 -6.62; Rh -1.34 0.78 6.56; Rh 0.00 -1.55 6.56; Rh 1.34 0.78 6.56; Rh -5.37 0.00 4.37; Rh 5.38 0.00 4.37; Rh 6.72 -0.77 2.17; Rh -6.72 -0.77 2.17; Rh -6.72 0.77 -2.23; Rh 6.72 0.77 -2.23; Rh -1.34 2.33 -6.62; Rh -2.69 0.00 -6.62; Rh 1.34 2.33 -6.62; Rh -1.34 -2.33 -6.62; Rh 2.69 0.00 -6.62; Rh 1.34 -2.33 -6.62; Rh -2.69 -1.55 6.56; Rh 0.00 3.10 6.56; Rh 2.69 -1.55 6.56; Rh -4.03 0.78 6.56; Rh 4.03 0.78 6.56; Rh 0.00 4.65 -6.62; Rh -4.03 -2.33 -6.62; Rh -4.03 2.33 -6.62; Rh -5.37 0.00 -6.62; Rh 5.38 0.00 -6.62; Rh -5.37 -1.55 6.56; Rh 5.37 -1.55 6.56; Rh -1.34 -0.78 8.75; Rh 0.00 1.55 8.75; Rh 1.35 -0.78 8.75; Rh -1.34 0.77 -8.81; Rh 1.34 0.77 -8.81; Rh 0.00 -1.55 -8.81; Rh -2.69 1.55 8.75; Rh 0.00 -3.10 8.75; Rh 2.69 1.55 8.75; Rh 0.00 3.10 -8.80; Rh -2.69 -1.55 -8.80; Rh 2.69 -1.55 -8.80; Rh -6.72 0.77 6.56; Rh 6.72 0.77 6.56; Rh -4.03 -0.78 8.75; Rh -1.34 3.88 8.75; Rh -2.69 -3.10 8.75; Rh 4.03 -0.78 8.75; Rh -2.69 3.10 -8.81; Rh -4.03 0.77 -8.81; Rh 2.69 3.10 -8.81; Rh 4.03 0.77 -8.81; Rh -5.37 1.55 8.75; Rh 0.00 0.00 10.95; Rh -6.72 -0.78 8.75; Rh -6.72 0.77 -8.81; Rh 6.72 0.77 -8.81; Rh 0.00 1.55 -11.01; Rh -1.34 -0.78 -11.01; Rh 1.35 -0.78 -11.01; Rh -2.69 0.00 10.95; Rh -1.34 2.33 10.95; Rh -1.34 -2.33 10.95; Rh 1.35 2.33 10.95; Rh 1.35 -2.33 10.95; Rh 2.69 0.00 10.95; Rh -2.69 1.55 -11.01; Rh 2.69 1.55 -11.01; Rh 0.00 -3.11 -11.01; Rh -1.34 3.88 -11.01; Rh 1.34 3.88 -11.01; Rh -4.03 -0.78 -11.01; Rh 4.03 -0.78 -11.01; Rh -4.03 2.33 10.95; Rh -4.03 -2.33 10.95; Rh -5.37 0.00 10.95; Rh 5.38 0.00 10.95; Rh -5.37 1.55 -11.01; Rh 5.38 1.55 -11.01; Rh -1.34 0.77 13.13; Rh 1.34 0.77 13.13; Rh 0.00 -1.55 13.13; Rh 0.00 3.10 13.13; Rh -2.69 -1.55 13.13; Rh 2.69 -1.55 13.13; Rh -8.06 0.00 10.95; Rh -2.69 3.10 13.13; Rh -4.03 0.77 13.13; Rh 2.69 3.10 13.13; Rh 4.03 0.77 13.13; Rh -6.72 0.77 13.13; Rh 6.72 0.77 13.13"}, "run_times": ["relaxations with the learned potential PET-MAD, which propose the guest's sites, 3 runs (108 to 144 atoms): 74 to 216 s each on 16 vCPUs (AMD EPYC, Intel Xeon).", "r²SCAN relaxation, 8 runs (108 to 144 atoms): 100 to 1,336 s each on 8 vCPUs (AMD EPYC, AMD EPYC 9755, Intel Xeon).", "r²SCAN single point, with a search for lower electronic states, in the DFT code, 2 runs (108 to 144 atoms): 33 to 108 s each on one H200.", "r²SCAN single point, with a search for lower electronic states, in the DFT code, 3 runs (108 to 144 atoms): 37 to 198 s each on one H100.", "PBEsol stresses of the perfect crystal, for its lattice, in the DFT code (1 atoms): 6 s on 16 vCPUs (AMD EPYC).", "PBEsol single point, with a search for lower electronic states, in the DFT code, 2 runs (108 atoms): 144 to 240 s each on 8 vCPUs (AMD EPYC).", "RPBE stresses of the perfect crystal, for its lattice, in the DFT code (1 atoms): 5 s on 16 vCPUs (AMD EPYC).", "RPBE single point, with a search for lower electronic states, in the DFT code, 2 runs (108 atoms): 247 to 378 s each on 8 vCPUs (AMD EPYC).", "r²SCAN single point, with a search for lower electronic states, in the DFT code, 2 runs (144 atoms): 1,050 to 1,741 s each on 16 vCPUs (Intel Xeon).", "PBEsol single point, with a search for lower electronic states, in the DFT code (144 atoms): 576 s on 16 vCPUs (AMD EPYC).", "PBEsol single point, with a search for lower electronic states, in the DFT code, 2 runs (144 atoms): 31 to 54 s each on one H200.", "RPBE single point, with a search for lower electronic states, in the DFT code (144 atoms): 730 s on 16 vCPUs (AMD EPYC).", "RPBE single point, with a search for lower electronic states, in the DFT code, 2 runs (144 atoms): 31 to 49 s each on one H200.", "r²SCAN relaxation, 2 runs (144 atoms): 736 to 1,302 s each on 16 vCPUs (AMD EPYC, Intel Xeon).", "r²SCAN relaxation, in which at least one calculation stopped for want of memory: 2,372 s on 16 vCPUs (Intel Xeon).", "r²SCAN relaxation (144 atoms): 827 s on 32 vCPUs (AMD EPYC).", "PBEsol single point, with a search for lower electronic states, in the DFT code (144 atoms): 44 s on one H100.", "RPBE single point, with a search for lower electronic states, in the DFT code (144 atoms): 55 s on one H100."]}